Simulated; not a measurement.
{"material": "I4/mmm TiAl₃(001) on I4₁/amd TiO₂(112)", "family": "metals on semiconductors and insulators", "design": {"substrate": "TiO2 I4_1/amd", "film": "TiAl3", "fit": 1}, "method": "One abrupt interface between two stoichiometric slabs in vacuum, at 0 K, with the film strained to the substrate. Indices are on the axes of each space group's standard setting. Each crystal was relaxed beforehand in r²SCAN+rVV10 in VASP. The learned potential PET-MAD ranked its faces and endings, and with D3 chose the arrangement, and but for magnetic metals and some other magnets set the film's thinning and inner displacements and each slab's far face, which DFT holds as they are. r²SCAN+rVV10 in our DFT code (PAW, 480 eV, dipole correction) relaxed up to 6 Å on each side of the interface, and the same atoms of each slab alone, for up to three pairs of endings. The values are those of the pair with the highest work of separation less the cost of its two cuts, which is the potential's less what the bare slabs gain in DFT. Band edges are those of the unstrained bulk crystals in HSE06, plus any spin–orbit shift from r²SCAN in VASP, lined up by the atoms' potentials in each slab's middle, and followed to the interface along any field there.", "check_against_measurements": {"summary": "The barriers were compared with published measurements on 249 pairs, whatever face was measured and with a pair's two barriers related by its measured gap, and were 0.45 eV off for electrons and 0.53 for holes (root mean square), with the largest misses on wide gaps. Their differences between two substrates under one metal beat predicting none, though for electrons only narrowly without the gaps of over 5 eV, but those between two metals on one substrate didn't: they were 0.44 eV off against 0.38, though 70% of those measured at 0.2 eV or more had the right sign. The works were compared with those of 62 pairs, mostly from liquid drops on ceramics or glass and then raised by 28% (the median by which the solid metals' calculated surface energies exceed their liquids' measured surface tensions), and were 0.76 J/m² too high on average, most of all on nitrides, SiC and diamond, and their differences were worse than predicting none (1.04 against 0.54 J/m²). The dipole is unchecked. Where two metals' barriers were calculated to differ by 0.65 eV or more, the measured difference was typically a third of that, so a ranking of metals is the calculation's, and may not hold in real contacts. The 25 electron barriers that were calculated at 0.6 eV or less, with 1.5 eV or more for holes, were 0.5 eV too low on average. About a fifth of the library was added after this comparison: most of its magnets, ordered alloys and semimetals, every crystal of over 24 atoms, and those with Pr, Nd or a noble gas. Eleven electron barriers with those metals, seven of them Cr's, were then 0.77 eV off, or 0.43 without Cr on BN, which was 2.2 eV too low. Three more were stopped unfinished.", "properties": {"electron barrier": {"bar": "missed, with an error in a change of substrate of 0.63 eV, against a bar of 0.40 and 1.31 for predicting no change", "least_change_taken_as_resolved": "0.65 eV"}, "hole barrier": {"bar": "missed, with an error in a change of substrate of 0.80 eV, against a bar of 0.40 and 1.71 for predicting no change", "least_change_taken_as_resolved": "0.8 eV"}}, "failed": {"a barrier's change between two metals on one substrate": "an error of 0.44 eV, against a bar of 0.40 and 0.38 for predicting no change", "work of separation": "an error in a change of 1.04 J/m², against a bar of 0.45 and 0.54 for predicting no change"}}, "known_limit": "Against measurements of liquid metals on crystals with a gap, this method's works of separation did worse than predicting no change. They are those of ideal, clean faces, and can be many times the measured ones, above all on diamond, SiC and nitrides. Our DFT code often warns that a k-mesh, which is shifted off Γ, lacks the crystal's symmetry. For 107 bulk crystals with that warning, the HSE06 gaps were within 0.1 eV of VASP's. Its effect on the slabs is untested.", "warnings": ["Nothing tests how far the two crystals would react in time, or whether this interface could be grown. Other faces, endings or oxygen contents can give very different values."], "caution": "Some of these results are doubtful; see the notes after them.", "substrate": {"formula": "TiO2", "space_group": "I4_1/amd", "lattice_lengths_A": [3.785, 3.785, 9.516], "face": "(112)", "cells_in_the_ending": 1, "outer_planes_before_relaxing": "O₂, Ti₂ at 1.0 Å, O₂ at 1.9 Å, O₂ at 2.3 Å", "on_the_relaxed_bare_face": "each element's outermost atom lies at a depth of 0.0 Å for O and 1.0 Å for Ti", "hse06_gap_eV": 3.59, "r2scan_rvv10_gap_without_spin_orbit_coupling_eV": 2.48, "spin_orbit_coupling_included": false, "bare_ionisation_energy_eV": 8.77, "bare_electron_affinity_eV": 5.17}, "film": {"formula": "TiAl3", "space_group": "I4/mmm", "lattice_lengths_A": [3.816, 3.816, 8.548], "face": "(001)", "cells_in_the_ending": 1, "outer_planes_before_relaxing": "TiAl, Al₂ at 2.1 Å", "on_the_relaxed_bare_face": "each element's outermost atom lies at a depth of 0.0 Å for Al and 0.1 Å for Ti", "note": "The lattice lengths are the unstrained crystal's, and the bare levels the strained film's.", "bare_work_function_eV": 4.32}, "fit": "2 cells of TiAl₃(001) on 1 of TiO₂(112), with [1-10] along [1-10], in 29.2 Å² and 72 atoms; the film is strained by +1.2% and −0.8% in the plane and +0.0% along its normal", "values": {"electron_barrier_eV": 0.26, "hole_barrier_eV": 3.33, "work_of_separation_J_per_m2": 2.1, "shortest_distance_across_A": 1.86, "interface_dipole_eV": -1.11}, "standard_errors": {"electron_barrier_eV": 0.2, "hole_barrier_eV": 0.2, "interface_dipole_eV": 0.2}, "definitions": {"electron_barrier_eV": "The substrate's conduction edge less the Fermi level.", "hole_barrier_eV": "The Fermi level less the substrate's valence edge.", "work_of_separation_J_per_m2": "The energy to part the interface into two relaxed slabs, with the film still strained.", "shortest_distance_across_A": "The shortest distance between an atom of the substrate and one of the film.", "interface_dipole_eV": "How far joining raises the film's levels against the substrate's, from where a common vacuum level puts them.", "standard_errors": "Rough allowances for tied endings, a field in a slab, charge in r²SCAN's bands or a semimetal's gap on the k-mesh. They aren't statistical, and leave out the method's own error."}, "search": ["the learned potential PET-MAD, with D3's dispersion, relaxed 32 placings of 2 pairs of endings, and has a work of separation of 1.92 J/m² for this one", "TiO₂ ends, before relaxing and in one cell of its face, in O₂, Ti₂ at 1.0 Å, O₂ at 1.9 Å, O₂ at 2.3 Å", "TiAl₃ ends, before relaxing and in one cell of its face, in TiAl, Al₂ at 2.1 Å"], "other_endings": ["in the same DFT with TiAl₃ ending in Al₂, TiAl at 2.1 Å, which ranks 0.56 J/m² behind: electron barrier 0.16 eV, hole barrier 3.43 eV, dipole −1.10 eV and work of separation 1.60 J/m², with a bare work function of 4.23 eV for TiAl₃ and Al–O nearest across (its joined cell's furthest atom, of O, moved 0.36 Å; less sure, for charge in r²SCAN's own bands)"], "bonding": "shortest distance across 1.86 Å (Ti–O, the film's atom first); contacts within 1.17 times their covalent radii and 0.7 Å of both atoms' shortest: Ti–O 6.8 per nm² at 1.86 Å, Al–Ti 6.8 per nm² at 3.14 Å", "structure": {"cell_A": [[5.353, 0.0, 0.0], [0.0, 5.459, 0.0], [0.0, 0.0, 44.8]], "symbols": "O O Ti Ti O O O O Ti Ti O O O O Ti Ti O O O O Ti Ti O O O O Ti Ti O O O O Ti Ti O O O O Ti Ti O O O O Ti Ti O O Al Al Ti Al Al Al Ti Al Al Al Ti Al Al Al Ti Al Al Al Ti Al Al Al Ti Al", "substrate_atoms": 48, "positions_from_the_learned_potential_A": [[4.09, 4.95, 7.18], [5.28, 2.22, 7.18], [4.23, 1.0, 8.16], [5.14, 3.73, 8.16], [0.07, 0.15, 9.16], [3.95, 2.88, 9.16], [1.33, 3.52, 9.42], [2.68, 0.79, 9.42], [1.42, 5.18, 10.44], [2.59, 2.45, 10.44], [2.69, 4.19, 11.41], [1.33, 1.46, 11.41], [3.99, 2.12, 11.8], [0.02, 4.85, 11.79], [4.01, 3.83, 12.76], [5.35, 1.1, 12.76], [5.35, 2.83, 13.73], [4.01, 0.1, 13.73], [1.34, 0.79, 14.12], [2.68, 3.52, 14.12], [1.34, 2.52, 15.09], [2.68, 5.25, 15.09], [2.68, 1.52, 16.06], [1.34, 4.25, 16.06], [4.01, 4.94, 16.45], [5.35, 2.21, 16.45], [4.01, 1.21, 17.42], [5.35, 3.94, 17.42], [5.35, 0.21, 18.4], [4.01, 2.94, 18.4], [1.34, 3.62, 18.78], [2.68, 0.9, 18.78], [1.34, 5.35, 19.76], [2.68, 2.62, 19.76], [2.69, 4.34, 20.75], [1.32, 1.61, 20.75], [3.99, 2.27, 21.13], [0.02, 5.0, 21.13], [4.06, 4.05, 22.06], [5.3, 1.32, 22.06], [5.32, 2.96, 23.1], [4.04, 0.24, 23.09], [1.32, 0.99, 23.46], [2.69, 3.72, 23.45], [1.44, 2.75, 24.35], [2.57, 0.02, 24.36], [3.03, 1.74, 25.1], [0.98, 4.47, 25.1], [4.68, 3.06, 37.62], [2.01, 3.06, 37.62], [3.35, 1.69, 35.59], [3.35, 4.42, 35.53], [2.01, 3.05, 33.44], [4.69, 3.05, 33.44], [3.35, 4.42, 31.31], [3.34, 1.69, 31.35], [4.68, 3.07, 29.22], [2.01, 3.07, 29.21], [3.26, 1.7, 26.96], [3.41, 4.47, 27.25], [2.01, 0.33, 37.62], [4.68, 0.33, 37.62], [0.67, 4.42, 35.59], [0.67, 1.69, 35.53], [4.69, 0.32, 33.44], [2.01, 0.32, 33.44], [0.67, 1.69, 31.31], [0.67, 4.42, 31.35], [2.01, 0.34, 29.21], [4.69, 0.34, 29.22], [0.75, 4.43, 26.96], [0.61, 1.74, 27.25]], "relaxed_positions_A": [[4.09, 4.95, 7.18], [5.28, 2.22, 7.18], [4.23, 1.0, 8.16], [5.14, 3.73, 8.16], [0.07, 0.15, 9.16], [3.95, 2.88, 9.16], [1.33, 3.52, 9.42], [2.68, 0.79, 9.42], [1.42, 5.18, 10.44], [2.59, 2.45, 10.44], [2.69, 4.19, 11.41], [1.33, 1.46, 11.41], [3.99, 2.12, 11.8], [0.02, 4.85, 11.79], [4.01, 3.83, 12.76], [5.35, 1.1, 12.76], [5.35, 2.83, 13.73], [4.01, 0.1, 13.73], [1.34, 0.79, 14.12], [2.68, 3.52, 14.12], [1.34, 2.52, 15.09], [2.68, 5.25, 15.09], [2.68, 1.52, 16.06], [1.34, 4.25, 16.06], [4.01, 4.94, 16.45], [5.35, 2.21, 16.45], [4.01, 1.21, 17.42], [5.35, 3.94, 17.42], [5.35, 0.21, 18.4], [4.01, 2.94, 18.4], [1.34, 3.62, 18.78], [2.68, 0.9, 18.78], [1.34, 5.35, 19.76], [2.68, 2.62, 19.76], [2.68, 4.34, 20.74], [1.34, 1.61, 20.74], [4.0, 2.3, 21.12], [0.01, 5.02, 21.12], [4.06, 4.06, 22.07], [5.31, 1.33, 22.07], [5.34, 3.01, 23.07], [4.03, 0.28, 23.07], [1.29, 1.01, 23.48], [2.73, 3.74, 23.47], [1.45, 2.76, 24.36], [2.56, 0.03, 24.36], [3.02, 1.76, 25.08], [0.99, 4.49, 25.08], [4.68, 3.03, 37.6], [2.01, 3.03, 37.6], [3.35, 1.66, 35.57], [3.34, 4.39, 35.51], [2.01, 3.03, 33.42], [4.68, 3.03, 33.42], [3.35, 4.39, 31.29], [3.34, 1.66, 31.31], [4.68, 3.04, 29.2], [2.01, 3.04, 29.19], [3.26, 1.68, 26.92], [3.4, 4.45, 27.2], [2.01, 0.3, 37.6], [4.68, 0.3, 37.6], [0.67, 4.39, 35.57], [0.67, 1.66, 35.51], [4.69, 0.3, 33.42], [2.01, 0.3, 33.42], [0.66, 1.66, 31.29], [0.68, 4.39, 31.31], [2.0, 0.31, 29.19], [4.69, 0.31, 29.2], [0.76, 4.41, 26.92], [0.61, 1.72, 27.2]], "largest_force_eV_per_A": 0.072}, "notes_on_the_results": {"warnings": ["The Fermi level has reached r²SCAN's own conduction band, whose carriers hold it back, so the barriers are less sure. The edges are read just behind the relaxed atoms."]}, "run_times": ["structure search with the learned potential PET-MAD and D3 (72 atoms): 165 s on 16 vCPUs (AMD EPYC).", "r²SCAN+rVV10 potentials and edges of a bulk crystal in our DFT code (6 atoms): 7 s on 16 vCPUs (Intel Xeon).", "HSE06 band edges of a bulk crystal in our DFT code (6 atoms): 8 s on 16 vCPUs (AMD EPYC).", "r²SCAN+rVV10 relaxation of a slab in our DFT code, 5 runs (24 to 72 atoms): 21 to 156 s each on 16 vCPUs (AMD EPYC, Intel Xeon).", "r²SCAN+rVV10 single point of a slab in our DFT code, 5 runs (24 to 72 atoms): 11 to 158 s each on 16 vCPUs (AMD EPYC, Intel Xeon)."]}